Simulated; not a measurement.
{"material": "C2/c Li₃TaO₄(001) on R-3m LaCuO₂(01-12)", "family": "junctions of semiconductors and insulators", "design": {"substrate": "LaCuO2", "film": "Li3TaO4", "fit": 1}, "method": "One abrupt interface between two stoichiometric slabs in vacuum, at 0 K, with the film strained to the substrate. Indices are on the axes of each space group's standard setting. Each crystal was relaxed beforehand in r²SCAN+rVV10 in VASP. The learned potential PET-MAD ranked its faces and endings, and with D3 chose the arrangement, and but for magnetic metals and some other magnets set the film's thinning and inner displacements and each slab's far face, which DFT holds as they are. r²SCAN+rVV10 in our DFT code (PAW, 480 eV, dipole correction) relaxed up to 6 Å on each side of the interface, and the same atoms of each slab alone, for up to three pairs of endings. The values are those of the pair with the highest work of separation less the cost of its two cuts, which is the potential's less what the bare slabs gain in DFT. Band edges are those of the unstrained bulk crystals in HSE06, plus any spin–orbit shift from r²SCAN in VASP, lined up by the atoms' potentials in each slab's middle, and followed to the interface along any field there.", "check_against_measurements": {"summary": "The valence offsets were compared with published measurements on 103 pairs, whatever face was measured, and the conduction offsets on 40, many of them derived from measured gaps. They were 0.91 and 0.93 eV off (root mean square). Half of the valence offsets were within 0.38 eV, but 19 missed by over 1 eV, and the worst by 3.9 eV. Sorted afterwards, those with a face that is said to be made neutral by a partly filled plane, or with a warning of a field, did no better than predicting no change, and those with a gap of over 6 eV were about 1.2 eV off. The work and the dipole are unchecked. About a fifth of the library was added after this comparison: most of its magnets, ordered alloys and semimetals, every crystal of over 24 atoms, and those with Pr, Nd or a noble gas.", "properties": {"valence offset": {"bar": "missed, with a mean error in a change of 0.92 eV, against a bar of 0.35 and 1.76 for predicting no change", "least_change_taken_as_resolved": "0.95 eV"}, "conduction offset": {"bar": "missed, with a mean error in a change of 0.70 eV, against a bar of 0.35 and 1.42 for predicting no change", "least_change_taken_as_resolved": "0.95 eV"}}}, "known_limit": "Our DFT code often warns that a k-mesh, which is shifted off Γ, lacks the crystal's symmetry. For 107 bulk crystals with that warning, the HSE06 gaps were within 0.1 eV of VASP's. Its effect on the slabs is untested.", "warnings": ["Only those faces of Li₃TaO₄ that have small cells were tried, so it may have one of lower energy.", "Nothing tests how far the two crystals would react in time, or whether this interface could be grown. Other faces, endings or oxygen contents can give very different values."], "substrate": {"formula": "LaCuO2", "space_group": "R-3m", "lattice_lengths_A": [3.832, 3.832, 16.906], "face": "(01-12)", "cells_in_the_ending": 1, "outer_planes_before_relaxing": "O, LaCu at 0.7 Å, O at 1.3 Å", "on_the_relaxed_bare_face": "each element's outermost atom lies at a depth of 0.0 Å for O, 0.5 Å for La and 0.6 Å for Cu", "hse06_gap_eV": 3.82, "r2scan_rvv10_gap_without_spin_orbit_coupling_eV": 2.72, "spin_orbit_coupling_included": true, "bare_ionisation_energy_eV": 5.32, "bare_electron_affinity_eV": 1.51}, "film": {"formula": "Li3TaO4", "space_group": "C2/c", "lattice_lengths_A": [8.431, 8.459, 9.246], "face": "(001)", "cells_in_the_ending": 1, "outer_planes_before_relaxing": "Li₃TaO₄, Li₃TaO₄ at 2.2 Å", "on_the_relaxed_bare_face": "each element's outermost atom lies at a depth of 0.0 Å for O, 0.1 Å for Li and 0.7 Å for Ta", "note": "The lattice lengths are the unstrained crystal's, and the bare levels the strained film's.", "hse06_gap_eV": 6.16, "r2scan_rvv10_gap_without_spin_orbit_coupling_eV": 5.12, "spin_orbit_coupling_included": true, "bare_ionisation_energy_eV": 7.77, "bare_electron_affinity_eV": 1.62}, "fit": "2 cells of Li₃TaO₄(001) on 3 of LaCuO₂(01-12), with [1-10] along [01-1-1], in 69.6 Å² and 232 atoms; the film is strained by +1.4% and −3.8% in the plane and +1.2% along its normal", "values": {"valence_offset_eV": -1.36, "conduction_offset_eV": 0.98, "work_of_separation_J_per_m2": 1.15, "shortest_distance_across_A": 1.97, "interface_dipole_eV": 1.09, "alignment": "straddling (type I), with the lower conduction edge in LaCuO₂ and the higher valence edge in LaCuO₂"}, "standard_errors": {"valence_offset_eV": 0.01, "conduction_offset_eV": 0.01, "interface_dipole_eV": 0.02}, "definitions": {"valence_offset_eV": "The film's valence edge less the substrate's.", "conduction_offset_eV": "The film's conduction edge less the substrate's.", "work_of_separation_J_per_m2": "The energy to part the interface into two relaxed slabs, with the film still strained.", "shortest_distance_across_A": "The shortest distance between an atom of the substrate and one of the film.", "interface_dipole_eV": "How far joining raises the film's levels against the substrate's, from where a common vacuum level puts them.", "standard_errors": "Rough allowances for tied endings, a field in a slab, charge in r²SCAN's bands or a semimetal's gap on the k-mesh. They aren't statistical, and leave out the method's own error."}, "search": ["the learned potential PET-MAD, with D3's dispersion, relaxed 32 placings of 2 pairs of endings, and has a work of separation of 1.24 J/m² for this one", "LaCuO₂ ends, before relaxing and in one cell of its face, in O, LaCu at 0.7 Å, O at 1.3 Å", "Li₃TaO₄ ends, before relaxing and in one cell of its face, in Li₃TaO₄, Li₃TaO₄ at 2.2 Å"], "other_endings": ["in the same DFT with Li₃TaO₄ ending in Li₃TaO₄, Li₃TaO₄ at 2.1 Å, which ranks 0.01 J/m² behind: valence offset −1.38 eV, conduction offset +0.96 eV, dipole +1.13 eV and work of separation 1.16 J/m², with a bare ionisation energy of 7.84 eV for Li₃TaO₄ and Li–O nearest across (its joined cell's furthest atom, of Cu, moved 0.60 Å)", "another pair of endings ties with the first, in this ranking or in the potential's alone, so its values could have come first"], "bonding": "shortest distance across 1.97 Å (Li–O, the film's atom first); contacts within 1.17 times their covalent radii and 0.7 Å of both atoms' shortest: Li–O 1.4 per nm² at 1.97 Å, Ta–O 2.9 per nm² at 2.05–2.06 Å, O–La 5.7 per nm² at 2.41–2.99 Å, Li–La 4.3 per nm² at 3.22–3.29 Å", "structure": {"cell_A": [[0.0, 6.054, 0.0], [-11.496, 0.0, 0.0], [0.0, 0.0, 51.2]], "symbols": "O La Cu O O La Cu O O La Cu O O La Cu O O La Cu O O La Cu O O La Cu O O La Cu O O La Cu O O La Cu O O La Cu O O La Cu O O La Cu O O La Cu O O La Cu O O La Cu O O La Cu O O La Cu O Li O O Li Ta O Li O O Li O Ta Li O O Li Li O O Li Ta O Li O O Li O Ta Li O O Li Li O O Li Ta O Li O O Li O Ta Li O O Li Li O O Li Ta O Li O O Li O Ta Li O O Li Li O O Li Ta O Li O O Li O Ta Li O O Li Li O O Li Ta O Li O O Li O Ta Li O O Li Li O O Li Ta O Li O O Li O Ta Li O O Li Li O O Li Ta O Li O O Li O Ta Li O O Li Li O O Li Ta O Li O O Li O Ta Li O O Li Li O O Li Ta O Li O O Li O Ta Li O O Li", "substrate_atoms": 72, "positions_from_the_learned_potential_A": [[-7.66, 4.65, 6.7], [-5.74, 5.85, 7.18], [-7.66, 2.96, 7.28], [-3.83, 1.24, 7.78], [-5.74, 5.86, 9.53], [-7.66, 1.18, 10.18], [-5.74, 4.19, 10.2], [-5.75, 2.51, 10.85], [-7.66, 1.06, 12.61], [-5.75, 2.42, 13.27], [-7.66, 5.44, 13.27], [-3.83, 3.77, 13.93], [-5.75, 2.28, 15.7], [-7.66, 3.63, 16.36], [-5.75, 0.6, 16.36], [-5.75, 4.98, 17.02], [-7.62, 3.54, 18.8], [-5.72, 5.0, 19.43], [-7.66, 1.89, 19.56], [-3.83, 0.31, 20.25], [-5.56, 4.75, 21.84], [-7.73, 5.68, 22.52], [-5.84, 3.02, 22.18], [-6.15, 1.41, 22.94], [-3.83, 4.65, 6.7], [-1.91, 5.85, 7.18], [-3.83, 2.96, 7.28], [-11.49, 1.24, 7.78], [-1.91, 5.86, 9.53], [-3.83, 1.18, 10.18], [-1.91, 4.19, 10.2], [-1.92, 2.51, 10.85], [-3.83, 1.06, 12.61], [-1.92, 2.42, 13.27], [-3.83, 5.44, 13.27], [-0.0, 3.77, 13.93], [-1.92, 2.28, 15.7], [-3.83, 3.63, 16.36], [-1.92, 0.6, 16.36], [-1.92, 4.98, 17.02], [-3.84, 3.6, 18.8], [-1.96, 4.96, 19.45], [-3.84, 1.97, 19.58], [-0.01, 0.17, 20.09], [-2.11, 4.74, 21.89], [-3.86, 0.13, 22.69], [-1.89, 3.02, 22.33], [-1.57, 1.39, 23.07], [-11.49, 4.65, 6.7], [-9.58, 5.85, 7.18], [-11.49, 2.96, 7.28], [-7.66, 1.24, 7.78], [-9.57, 5.86, 9.53], [-11.5, 1.18, 10.18], [-9.58, 4.19, 10.2], [-9.58, 2.51, 10.85], [-11.5, 1.06, 12.61], [-9.58, 2.42, 13.27], [0.0, 5.44, 13.27], [-7.66, 3.77, 13.93], [-9.58, 2.28, 15.7], [0.0, 3.63, 16.36], [-9.58, 0.6, 16.36], [-9.58, 4.98, 17.02], [-0.04, 3.55, 18.79], [-9.57, 4.92, 19.37], [-0.0, 1.89, 19.5], [-7.66, 0.16, 20.15], [-9.57, 4.45, 21.69], [-11.42, 5.76, 22.46], [-9.52, 2.69, 22.0], [-9.51, 1.04, 22.69], [-8.25, 2.77, 44.16], [-9.22, 1.12, 44.5], [-6.59, 4.92, 44.42], [-5.3, 3.57, 43.9], [-8.12, 5.83, 43.81], [-9.33, 4.41, 43.82], [-5.23, 0.28, 44.34], [-6.64, 1.54, 43.73], [-7.96, 0.06, 41.91], [-9.43, 1.64, 41.63], [-5.19, 3.03, 41.81], [-6.54, 1.74, 41.82], [-9.46, 4.29, 41.75], [-7.98, 2.95, 41.66], [-5.21, 0.13, 41.62], [-6.6, 4.55, 41.52], [-7.99, 0.05, 39.7], [-6.53, 1.43, 39.78], [-9.5, 4.65, 39.73], [-8.19, 3.03, 39.66], [-4.96, 0.04, 39.66], [-9.48, 1.47, 39.59], [-5.05, 3.07, 39.55], [-6.52, 4.64, 39.55], [-5.24, 6.01, 37.68], [-6.69, 1.54, 37.66], [-8.0, 3.14, 37.63], [-6.8, 4.57, 37.57], [-9.26, 1.56, 37.57], [-8.01, 6.02, 37.51], [-5.21, 3.16, 37.46], [-9.51, 4.58, 37.47], [-5.16, 0.04, 35.59], [-6.52, 4.49, 35.6], [-9.51, 1.61, 35.53], [-8.03, 0.28, 35.5], [-5.16, 2.87, 35.49], [-6.55, 1.61, 35.45], [-8.04, 2.97, 35.4], [-9.52, 4.47, 35.37], [-5.11, 3.16, 33.52], [-6.59, 4.66, 33.5], [-8.08, 6.02, 33.44], [-9.47, 4.77, 33.41], [-6.6, 1.3, 33.4], [-5.12, 6.02, 33.37], [-8.11, 3.14, 33.29], [-9.47, 1.54, 33.31], [-5.13, 3.05, 31.43], [-9.42, 4.47, 31.43], [-6.63, 1.62, 31.39], [-5.37, 0.02, 31.33], [-7.83, 3.06, 31.32], [-6.63, 4.49, 31.26], [-7.94, 0.04, 31.24], [-9.39, 1.63, 31.22], [-8.11, 2.97, 29.34], [-9.55, 4.56, 29.3], [-5.16, 0.12, 29.32], [-9.66, 1.53, 29.23], [-6.46, 4.62, 29.22], [-5.16, 2.98, 29.2], [-8.09, 0.12, 29.05], [-6.65, 1.53, 29.15], [-8.01, 3.04, 27.15], [-9.42, 1.46, 27.24], [-6.66, 4.67, 27.17], [-5.2, 3.3, 27.25], [-8.06, 5.94, 27.05], [-9.43, 4.64, 26.97], [-5.17, 6.05, 27.09], [-6.67, 1.46, 26.94], [-7.93, 0.11, 25.04], [-9.53, 1.45, 24.62], [-5.12, 3.03, 25.22], [-6.42, 1.72, 24.95], [-9.46, 4.02, 25.14], [-7.86, 2.97, 24.81], [-5.14, 0.13, 24.94], [-6.33, 4.57, 25.25], [-2.5, 2.77, 44.16], [-3.48, 1.12, 44.5], [-0.84, 4.92, 44.42], [-11.05, 3.57, 43.9], [-2.37, 5.83, 43.81], [-3.58, 4.41, 43.82], [-10.98, 0.28, 44.34], [-0.89, 1.54, 43.73], [-2.22, 0.06, 41.91], [-3.68, 1.64, 41.63], [-10.94, 3.03, 41.81], [-0.8, 1.74, 41.82], [-3.71, 4.29, 41.75], [-2.23, 2.95, 41.66], [-10.96, 0.13, 41.62], [-0.86, 4.55, 41.52], [-2.24, 0.05, 39.7], [-0.78, 1.43, 39.78], [-3.75, 4.65, 39.73], [-2.45, 3.03, 39.66], [-10.71, 0.04, 39.66], [-3.73, 1.47, 39.59], [-10.8, 3.07, 39.55], [-0.77, 4.64, 39.55], [-10.98, 6.01, 37.68], [-0.94, 1.54, 37.66], [-2.25, 3.14, 37.63], [-1.05, 4.57, 37.57], [-3.51, 1.56, 37.57], [-2.26, 6.02, 37.51], [-10.96, 3.16, 37.46], [-3.76, 4.58, 37.47], [-10.91, 0.04, 35.59], [-0.78, 4.49, 35.6], [-3.76, 1.61, 35.53], [-2.28, 0.28, 35.5], [-10.91, 2.87, 35.49], [-0.8, 1.61, 35.45], [-2.29, 2.97, 35.4], [-3.77, 4.47, 35.37], [-10.86, 3.16, 33.52], [-0.84, 4.66, 33.5], [-2.33, 6.02, 33.44], [-3.72, 4.77, 33.41], [-0.86, 1.3, 33.4], [-10.87, 6.02, 33.37], [-2.36, 3.14, 33.29], [-3.72, 1.54, 33.31], [-10.87, 3.05, 31.43], [-3.67, 4.47, 31.43], [-0.88, 1.62, 31.39], [-11.12, 0.02, 31.33], [-2.08, 3.06, 31.32], [-0.88, 4.49, 31.26], [-2.19, 0.04, 31.24], [-3.65, 1.63, 31.22], [-2.37, 2.98, 29.36], [-3.85, 4.56, 29.33], [-10.87, 0.1, 29.32], [-3.95, 1.56, 29.28], [-0.62, 4.57, 29.25], [-10.87, 2.97, 29.14], [-2.34, 0.15, 29.18], [-0.88, 1.54, 29.2], [-2.26, 3.05, 27.28], [-3.66, 1.47, 27.34], [-0.88, 4.65, 27.23], [-10.93, 3.21, 27.15], [-2.29, 5.9, 27.22], [-3.7, 4.65, 27.25], [-10.93, 6.04, 26.93], [-0.92, 1.43, 26.99], [-2.42, 0.08, 25.26], [-3.73, 1.7, 25.49], [-11.03, 2.94, 24.97], [-0.95, 1.68, 25.0], [-3.71, 4.33, 25.35], [-2.29, 3.03, 25.21], [-11.22, 0.1, 24.8], [-0.84, 4.48, 25.27]], "relaxed_positions_A": [[-7.66, 4.65, 6.7], [-5.74, 5.85, 7.18], [-7.66, 2.96, 7.28], [-3.83, 1.24, 7.78], [-5.74, 5.86, 9.53], [-7.66, 1.18, 10.18], [-5.74, 4.19, 10.2], [-5.75, 2.51, 10.85], [-7.66, 1.06, 12.61], [-5.75, 2.42, 13.27], [-7.66, 5.44, 13.27], [-3.83, 3.77, 13.93], [-5.75, 2.28, 15.7], [-7.66, 3.63, 16.36], [-5.75, 0.6, 16.36], [-5.75, 4.98, 17.02], [-7.62, 3.53, 18.81], [-5.72, 4.99, 19.44], [-7.65, 1.88, 19.56], [-3.83, 0.31, 20.26], [-5.57, 4.75, 21.86], [-7.73, 5.72, 22.52], [-5.84, 3.03, 22.25], [-6.13, 1.42, 22.98], [-3.83, 4.65, 6.7], [-1.91, 5.85, 7.18], [-3.83, 2.96, 7.28], [-11.49, 1.24, 7.78], [-1.91, 5.86, 9.53], [-3.83, 1.18, 10.18], [-1.91, 4.19, 10.2], [-1.92, 2.51, 10.85], [-3.83, 1.06, 12.61], [-1.92, 2.42, 13.27], [-3.83, 5.44, 13.27], [0.0, 3.77, 13.93], [-1.92, 2.28, 15.7], [-3.83, 3.63, 16.36], [-1.92, 0.6, 16.36], [-1.92, 4.98, 17.02], [-3.84, 3.58, 18.81], [-1.95, 4.94, 19.46], [-3.84, 1.96, 19.58], [-0.01, 0.18, 20.1], [-2.11, 4.73, 21.91], [-3.86, 0.12, 22.69], [-1.87, 3.02, 22.4], [-1.58, 1.38, 23.12], [-11.49, 4.65, 6.7], [-9.58, 5.85, 7.18], [-11.49, 2.96, 7.28], [-7.66, 1.24, 7.78], [-9.57, 5.86, 9.53], [-11.5, 1.18, 10.18], [-9.58, 4.19, 10.2], [-9.58, 2.51, 10.85], [-11.5, 1.06, 12.61], [-9.58, 2.42, 13.27], [0.0, 5.44, 13.27], [-7.66, 3.77, 13.93], [-9.58, 2.28, 15.7], [0.0, 3.63, 16.36], [-9.58, 0.6, 16.36], [-9.58, 4.98, 17.02], [-0.04, 3.54, 18.81], [-9.57, 4.92, 19.38], [-0.01, 1.88, 19.5], [-7.66, 0.17, 20.16], [-9.58, 4.46, 21.72], [-11.42, 5.78, 22.47], [-9.54, 2.71, 22.06], [-9.52, 1.06, 22.72], [-8.24, 2.74, 44.21], [-9.22, 1.09, 44.55], [-6.58, 4.89, 44.47], [-5.3, 3.55, 43.96], [-8.11, 5.8, 43.86], [-9.32, 4.38, 43.87], [-5.22, 0.26, 44.39], [-6.63, 1.51, 43.78], [-7.96, 0.03, 41.96], [-9.43, 1.61, 41.69], [-5.19, 3.01, 41.86], [-6.54, 1.71, 41.87], [-9.45, 4.27, 41.81], [-7.97, 2.92, 41.71], [-5.2, 0.11, 41.67], [-6.6, 4.53, 41.57], [-7.98, 0.03, 39.75], [-6.52, 1.41, 39.83], [-9.49, 4.62, 39.78], [-8.19, 3.0, 39.71], [-4.95, 0.01, 39.71], [-9.48, 1.44, 39.64], [-5.05, 3.04, 39.6], [-6.51, 4.62, 39.6], [-5.23, 5.98, 37.73], [-6.68, 1.51, 37.71], [-7.99, 3.11, 37.68], [-6.79, 4.55, 37.62], [-9.25, 1.53, 37.62], [-8.0, 5.99, 37.56], [-5.2, 3.13, 37.52], [-9.5, 4.55, 37.52], [-5.15, 0.01, 35.64], [-6.52, 4.47, 35.65], [-9.5, 1.58, 35.58], [-8.02, 0.25, 35.55], [-5.15, 2.84, 35.54], [-6.54, 1.59, 35.5], [-8.03, 2.95, 35.45], [-9.51, 4.45, 35.43], [-5.11, 3.13, 33.57], [-6.59, 4.63, 33.55], [-8.08, 5.99, 33.5], [-9.46, 4.74, 33.46], [-6.6, 1.28, 33.45], [-5.12, 5.99, 33.42], [-8.1, 3.11, 33.35], [-9.46, 1.51, 33.36], [-5.12, 3.03, 31.48], [-9.41, 4.45, 31.48], [-6.62, 1.59, 31.44], [-5.36, -0.0, 31.38], [-7.83, 3.03, 31.37], [-6.63, 4.47, 31.32], [-7.93, 0.02, 31.29], [-9.39, 1.6, 31.27], [-8.1, 2.95, 29.39], [-9.54, 4.54, 29.34], [-5.16, 0.1, 29.36], [-9.66, 1.51, 29.28], [-6.46, 4.6, 29.26], [-5.16, 2.96, 29.25], [-8.09, 0.09, 29.1], [-6.65, 1.52, 29.17], [-8.01, 3.01, 27.17], [-9.41, 1.43, 27.28], [-6.66, 4.65, 27.21], [-5.19, 3.28, 27.29], [-8.06, 5.91, 27.08], [-9.43, 4.61, 27.02], [-5.17, 6.02, 27.14], [-6.66, 1.42, 26.98], [-7.92, 0.07, 25.08], [-9.52, 1.43, 24.66], [-5.12, 3.01, 25.26], [-6.41, 1.69, 25.0], [-9.46, 4.02, 25.16], [-7.88, 2.92, 24.89], [-5.14, 0.11, 24.98], [-6.34, 4.56, 25.27], [-2.49, 2.74, 44.21], [-3.47, 1.09, 44.55], [-0.84, 4.89, 44.47], [-11.04, 3.55, 43.96], [-2.36, 5.8, 43.86], [-3.57, 4.38, 43.87], [-10.97, 0.26, 44.39], [-0.88, 1.51, 43.78], [-2.21, 0.03, 41.96], [-3.68, 1.61, 41.69], [-10.93, 3.01, 41.86], [-0.79, 1.71, 41.87], [-3.7, 4.27, 41.81], [-2.22, 2.92, 41.71], [-10.95, 0.11, 41.67], [-0.85, 4.53, 41.57], [-2.23, 0.03, 39.75], [-0.78, 1.41, 39.83], [-3.75, 4.62, 39.78], [-2.44, 3.0, 39.71], [-10.7, 0.01, 39.71], [-3.73, 1.44, 39.64], [-10.8, 3.04, 39.6], [-0.77, 4.62, 39.6], [-10.98, 5.98, 37.73], [-0.93, 1.51, 37.71], [-2.25, 3.11, 37.68], [-1.05, 4.55, 37.62], [-3.5, 1.53, 37.62], [-2.25, 5.99, 37.56], [-10.95, 3.13, 37.52], [-3.75, 4.55, 37.52], [-10.9, 0.01, 35.64], [-0.77, 4.47, 35.65], [-3.75, 1.58, 35.58], [-2.27, 0.25, 35.55], [-10.9, 2.84, 35.54], [-0.79, 1.59, 35.5], [-2.29, 2.95, 35.45], [-3.77, 4.45, 35.43], [-10.85, 3.13, 33.57], [-0.84, 4.63, 33.55], [-2.33, 5.99, 33.5], [-3.72, 4.74, 33.46], [-0.85, 1.28, 33.45], [-10.86, 5.99, 33.42], [-2.35, 3.11, 33.35], [-3.71, 1.51, 33.36], [-10.87, 3.03, 31.48], [-3.67, 4.45, 31.48], [-0.87, 1.59, 31.44], [-11.11, -0.0, 31.38], [-2.08, 3.03, 31.37], [-0.88, 4.47, 31.32], [-2.18, 0.02, 31.29], [-3.64, 1.6, 31.27], [-2.36, 2.96, 29.41], [-3.84, 4.55, 29.38], [-10.87, 0.08, 29.36], [-3.95, 1.53, 29.32], [-0.62, 4.55, 29.29], [-10.87, 2.94, 29.2], [-2.34, 0.13, 29.23], [-0.88, 1.52, 29.24], [-2.26, 3.03, 27.32], [-3.66, 1.44, 27.38], [-0.88, 4.62, 27.26], [-10.91, 3.19, 27.19], [-2.29, 5.87, 27.27], [-3.69, 4.62, 27.3], [-10.92, 6.02, 26.98], [-0.92, 1.41, 27.04], [-2.41, 0.06, 25.31], [-3.72, 1.66, 25.52], [-11.03, 2.94, 25.01], [-0.94, 1.67, 25.05], [-3.71, 4.33, 25.39], [-2.3, 3.0, 25.26], [-11.21, 0.09, 24.84], [-0.86, 4.49, 25.29]], "largest_force_eV_per_A": 0.027}, "run_times": ["structure search with the learned potential PET-MAD and D3 (232 atoms): 733 s on 16 vCPUs (AMD EPYC).", "r²SCAN+rVV10 potentials and edges of a bulk crystal in our DFT code, 2 runs (4 to 32 atoms): 9 to 25 s each on 16 vCPUs (AMD EPYC, Intel Xeon).", "HSE06 band edges of a bulk crystal in our DFT code (4 atoms): 7 s on 16 vCPUs (AMD EPYC).", "HSE06 band edges of a bulk crystal in our DFT code (32 atoms): 13 s on 60 vCPUs (AMD EPYC).", "r²SCAN+rVV10 relaxation of a slab in our DFT code, 5 runs (72 to 232 atoms): 185 to 2,249 s each on 16 vCPUs (Intel Xeon).", "r²SCAN+rVV10 single point of a slab in our DFT code, 5 runs (72 to 232 atoms): 41 to 891 s each on 16 vCPUs (AMD EPYC, Intel Xeon)."]}